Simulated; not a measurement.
{"formula": "Li4Ra3As4", "space_group": "Immm", "property": "band gap", "method": {"name": "HSE06, without phonons or spin–orbit coupling, but for the values that name the coupling", "program": "dft", "known_error": "In our tests on 27 semiconductors to which it gave under 1 eV, HSE06 missed the measured gap by 0.2 eV on average."}, "notes": ["HSE06's band edges were sought on its k-mesh, at points where the ground state's bands lie at or near their edges, and where its own levels pointed to a narrower gap. So a place that symmetry doesn't fix is usually taken from those bands, and is only rough.", "The change that spin–orbit coupling makes to the gap is from HSE06 made self-consistent with it.", "Coordinates of k are in the reciprocal axes of the conventional cell.", "The remaining notes are on the crystal's structure and ground state.", "Nearly all the compounds of Ra from which the hull is built are copies of like elements' compounds, so a missing competing phase is likelier than usual."], "structure": {"cell": {"a": 4.808, "b": 7.289, "c": 16.117}, "sites": [["Li", "8l", 0, 0.306, 0.3206], ["Ra", "2a", 0, 0, 0], ["Ra", "4j", 0.5, 0, 0.3689], ["As", "4h", 0, 0.1714, 0.5], ["As", "4i", 0, 0, 0.2129]], "relaxed_in": "r²SCAN+rVV10", "starting_structure": "a guess, made by putting other elements into another crystal's structure, with its cell estimated from like compounds, by learned potentials and a fit to DFT's volumes"}, "values": {"band_gap_eV": 0.65, "gap_type": "indirect", "valence_top_at": "zone-boundary point k = (0, 0, 1)", "conduction_bottom_at": "near k = (0, 0.5, 0)", "least_direct_gap_eV": 0.73, "least_direct_gap_at": "near k = (0, 0.47, 0)", "band_gap_with_spin_orbit_eV": 0.65, "gap_type_with_spin_orbit": "indirect, but nearly direct", "least_direct_gap_with_spin_orbit_eV": 0.67}, "ground_state": {"method": "r²SCAN+rVV10", "program": "dft", "energy_above_hull_meV_per_atom": 11, "band_gap_eV": 0.36, "band_gap_with_spin_orbit_eV": 0.33, "magnetic_order": "none"}, "run_times": {"this_property": ["HSE06 single point with band energies (11 atoms, 48 k-points, bands at 3 k-points): 47 s on 32 vCPUs (Intel Xeon).", "HSE06 single point with band energies (11 atoms, 15 k-points, bands at 3 k-points): 20 s on 16 vCPUs (Intel Xeon).", "HSE06+SOC single point with band energies (11 atoms, 15 k-points, bands at 3 k-points): 9.8 min on 32 vCPUs (Intel Xeon).", "Together these used 5.7 vCPU-hours."]}}